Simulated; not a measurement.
{"formula": "HfNi2As", "space_group": "P6_3/mmc", "property": "Bader charges", "method": {"name": "r²SCAN, with Bader's analysis of the density", "program": "our DFT code", "known_error": "In our tests on over 100 crystals, our DFT code's and VASP's mean charges of an element differed by 0.01 e in the median, and by about 0.3 e at most, in perchlorates, where our DFT code's match a calculation with all the electrons."}, "notes": ["A Bader charge is not an oxidation state: in a salt it's usually smaller, and in an alloy it also counts how the atoms share the space.", "Our own script averages the atoms' charges, and gives any maximum of the density on a bond between two like atoms of a non-metal or metalloid to those atoms.", "Electrons between the atoms, as in an electride, count as an atom's unless the density has a maximum there.", "The values leave out spin–orbit coupling."], "values": {"mean_charges_e": {"Hf": 1.72, "Ni": -0.53, "As": -0.65}, "mean_basin_volumes_Å3": {"Hf": 13.0, "Ni": 12.7, "As": 17.4}}, "structure": {"cell": {"a": 3.985, "c": 8.139}, "sites": [["Hf", "2c", "1/3", "2/3", 0.25], ["Ni", "4f", "1/3", "2/3", 0.5892], ["As", "2a", 0, 0, 0]], "relaxed_in": "r²SCAN", "starting_structure": "a guess, made by putting other elements into another crystal's structure, and relaxing or resizing it with learned potentials"}, "ground_state": {"method": "r²SCAN", "program": "our DFT code", "energy_above_hull_meV_per_atom": 62, "magnetic_order": "none"}, "run_times": {"this_property": ["Our DFT code, r²SCAN single point with Bader charges (8 atoms, 882 k-points): 31 s on 4 vCPUs (AMD EPYC)."]}}